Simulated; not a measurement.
{"formula": "Nb12RhAu3", "space_group": "Pmmm", "property": "Bader charges", "method": {"name": "r²SCAN, with Bader's analysis of the density", "program": "our DFT code", "known_error": "In our tests on over 100 crystals, our DFT code's and VASP's mean charges of an element differed by 0.01 e in the median, and by about 0.3 e at most, in perchlorates, where our DFT code's match a calculation with all the electrons."}, "notes": ["A Bader charge is not an oxidation state: in a salt it's usually smaller, and in an alloy it also counts how the atoms share the space.", "Our own script averages the atoms' charges, and gives any maximum of the density on a bond between two like atoms of a non-metal or metalloid to those atoms.", "Electrons between the atoms, as in an electride, count as an atom's unless the density has a maximum there.", "The values leave out spin–orbit coupling."], "values": {"mean_charges_e": {"Nb": 0.59, "Rh": -1.72, "Au": -1.8}, "mean_basin_volumes_Å3": {"Nb": 16.0, "Rh": 21.2, "Au": 22.8}}, "structure": {"cell": {"a": 5.195, "b": 5.201, "c": 10.41}, "sites": [["Nb", "2i", 0.255, 0, 0], ["Nb", "2j", 0.25, 0, 0.5], ["Nb", "2r", 0, 0.5, 0.1209], ["Nb", "2r", 0, 0.5, 0.3735], ["Nb", "4v", 0.5, 0.2535, 0.2467], ["Rh", "1f", 0.5, 0.5, 0], ["Au", "1h", 0.5, 0.5, 0.5], ["Au", "2q", 0, 0, 0.249]], "relaxed_in": "r²SCAN", "starting_structure": "a guess, made by putting other elements into another crystal's structure, and relaxing or resizing it with learned potentials"}, "ground_state": {"method": "r²SCAN", "program": "our DFT code", "energy_above_hull_meV_per_atom": 4, "magnetic_order": "none"}, "run_times": {"this_property": ["Our DFT code, r²SCAN single point with Bader charges (16 atoms, 320 k-points): 23 s on 16 vCPUs (AMD EPYC)."]}}